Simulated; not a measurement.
{"property": "nucleation of a metal on a surface: a small cluster, flat against heaped", "metal": "Nb", "atoms": 2, "substrate": "β-Si₃N₄(10-10) with 4.5 NH₂ and 4.5 NH per nm²", "series": ["Nb clusters on β-Si₃N₄(10-10) with 4.5 NH₂ and 4.5 NH per nm², by the number of atoms", "Clusters of 2 atoms on β-Si₃N₄(10-10) with 4.5 NH₂ and 4.5 NH per nm², by the metal", "Clusters of 2 Nb atoms, by the substrate"], "slab": "The slab was cut from the bulk crystal, with six planes of Si. Its lowest layers are held at the bulk's places, and their cut bonds are capped with H. Its top was annealed with the learned potential PET-MAD-S 1.6, and r²SCAN+rVV10 then chose among several forms. Its cell has 120 atoms.", "method": "Plane-wave PAW DFT, with a dipole correction, a 2×2 k-mesh and 0.03 eV of Gaussian smearing, from which the energies are extrapolated to none. r²SCAN+rVV10 (cutoff 510 eV) chose the structures. PBEsol (510 eV) and rev-vdW-DF2 (510 eV) relaxed those again wherever they give a value, with no wider search. All are on r²SCAN+rVV10's lattice. HSE06+D3(BJ) (510 eV) gives single points on r²SCAN+rVV10's structures. In the DFT code each final energy had a search for lower electronic states with collinear spins, which doesn't try every magnetic order. There is no spin–orbit, zero-point or thermal term, and no vibrations were calculated. The free atom is in each method's lowest state, which needn't be the real atom's.", "search": "The learned potentials PET-MAD-S v1.6.0 and PET-OMat-S v1.0.0 (with D3) and a third one relaxed 350 random, grown and altered starts, and any that split or came within 4.3 Å of its periodic image was dropped. r²SCAN+rVV10 at 450 eV on a 1×1 k-mesh shifted off Γ began to relax 18 of their low structures, and went on with 8, of which 5 had the full settings. A potential also chose some of the relaxations' steps, but every structure here ends on DFT's own forces (at most 0.06 eV/Å, or 0.08 in the other relaxed methods).", "definitions": "A cluster is heaped if an atom sits on top of others, or stands over 1.2 Å above one and clearly further from the slab, so an upright one counts. Any other is called flat, and can be tilted, puckered or even three-dimensional. Either may be a saddle. One under which a bond of the slab has parted counts apart, as reacted. Reactions, alloying and defects weren't searched for. But for their difference, the energies are of the lower of flat and heaped, and a positive binding is a gain.", "known_errors": "This method missed our own marks against measurements. In r²SCAN+rVV10, dimers' binding on metals had a median error of 47% (0.09 eV; always guessing the measured median gives 34%), too strong in 6 of 14, with the right sign in 10 of 11 changes over 0.1 eV. Lone atoms' binding, nearly all on metals, had a median error of 26% (0.53 eV; always guessing the measured median gives 15%), too strong in 21 of 26, with the right sign in 48 of 62 changes over 0.1 eV. Whether the flat cluster of six is the lower gave the observed wetting in 50 of 59 pairs, and wrongly said 'wets' in 9 and 'does not wet' in 0, while guessing that metals alone are wetted gets 50. No nitride, silica or passivated face was among these. A search of twice the effort from another seed, on 25 random pairs of this sort, ended over 0.1 eV lower for 8 of 129 structures and as much higher for 1 (by at most 1.2 eV, or 11% of that one's binding against free atoms). It found 6 forms that the first hadn't, and missed 3. With a denser mesh (and a metal one layer thicker) or a wider sheet, the binding per atom of 12 clusters of four against free atoms moved by at most 0.09 eV (2%). Heaped less flat moved by at most 0.11 eV (10% of its mean size), but for one case whose new search missed the lowest heap, by 2.0 eV.", "doubts": ["Some of these results are doubtful; see the notes after them."], "note": "Its flat form's atoms differ in height by 1.3 Å, so that form isn't a level layer.", "energies_eV": {"heaped less flat, for the whole cluster (positive if flat is lower)": {"r²SCAN+rVV10": -0.09, "PBEsol": -0.14, "rev-vdW-DF2": -0.14, "HSE06+D3(BJ)": -0.19}, "binding per atom, against lone adatoms": {"r²SCAN+rVV10": 1.24, "PBEsol": 1.92, "rev-vdW-DF2": 1.82, "HSE06+D3(BJ)": 1.29}, "binding of the last atom, against a lone adatom": {"r²SCAN+rVV10": 2.49, "PBEsol": 3.85, "rev-vdW-DF2": 3.64, "HSE06+D3(BJ)": 2.58}, "energy per atom over the bulk metal": {"r²SCAN+rVV10": 3.78, "PBEsol": 3.9, "rev-vdW-DF2": 3.7}, "binding per atom, against free atoms": {"r²SCAN+rVV10": 2.98, "PBEsol": 3.81, "rev-vdW-DF2": 3.64, "HSE06+D3(BJ)": 3.1}}, "agreement_on_the_sign": {"heaped less flat, for the whole cluster (positive if flat is lower)": "all 4 methods agree", "binding per atom, against lone adatoms": "all 4 methods agree"}, "reacted_over_the_lowest_intact_in_r²SCAN+rVV10_eV": -1.32, "structures_in_r²SCAN+rVV10": {"surface_cell_ang": [[11.56, 0.0], [-1.57, 11.45]], "flat": {"shape": "a line", "raised_atoms": 0, "distances_between_neighbours_ang": [2.11], "each_atom's_nearest_in_the_slab_ang": ["N 2.42, N 2.43, H 2.46, H 2.71", "N 2.33"], "heights_over_the_clean_slab's_highest_atom_but_H_ang": [-0.28, 1.06], "largest_move_of_a_slab_atom_but_H_ang": 0.32, "bader_charge_e": 0.21, "atoms'_Hirshfeld_moments_muB": [1.3, 0.4], "moment_of_the_cell_muB": 2.0, "highest_filled_and_lowest_empty_level_on_the_mesh_from_the_vacuum_eV": [-3.12, -1.91], "binding_within_the_cluster_lifted_off_and_frozen_eV": 3.57, "binding_of_that_frozen_cluster_to_the_slab_eV": 2.31, "distance_to_its_periodic_image_ang": 10.4, "atoms_from_its_middle_ang": ["Nb 0.64 0.51 -0.67", "Nb -0.64 -0.51 0.67"], "nearest_slab_atoms_ang": ["N -1.77 -2.27 -0.36", "N -0.50 1.37 -2.62", "N 1.68 -0.52 -2.60", "H -1.11 1.75 -1.88", "H 2.28 -1.14 -2.05", "H -2.72 -2.16 0.00", "H 2.18 2.75 -0.05", "H -1.35 -3.14 -0.01", "H -3.38 -0.11 0.15", "N 2.15 2.28 -2.86", "H 0.70 -3.38 0.06", "Si 2.72 0.71 -3.30", "Si 0.52 2.61 -3.30"]}, "heaped": {"shape": "a line", "raised_atoms": 1, "distances_between_neighbours_ang": [2.12], "each_atom's_nearest_in_the_slab_ang": ["H 2.81", "N 2.37, N 2.42, H 2.48, N 2.55"], "heights_over_the_clean_slab's_highest_atom_but_H_ang": [1.36, -0.43], "largest_move_of_a_slab_atom_but_H_ang": 0.59, "bader_charge_e": 0.17, "atoms'_Hirshfeld_moments_muB": [0.4, -0.4], "moment_of_the_cell_muB": 0.0, "highest_filled_and_lowest_empty_level_on_the_mesh_from_the_vacuum_eV": [-3.38, -2.16], "binding_within_the_cluster_lifted_off_and_frozen_eV": 3.56, "binding_of_that_frozen_cluster_to_the_slab_eV": 2.41, "distance_to_its_periodic_image_ang": 10.7, "atoms_from_its_middle_ang": ["Nb 0.14 0.55 0.90", "Nb -0.14 -0.55 -0.90"], "nearest_slab_atoms_ang": ["N -0.51 0.93 -2.71", "N -1.53 -2.49 -0.51", "H -1.13 1.41 -2.05", "N 1.66 -0.97 -2.66", "H 2.20 2.11 -0.21", "H 2.24 -1.54 -2.04", "N -2.36 -1.16 -2.72", "H -2.39 -2.24 -0.03", "Si -1.73 -2.70 -2.22", "H -1.09 -3.29 -0.06", "Si -1.44 -0.13 -3.75", "N -0.14 -3.13 -2.76", "H -3.30 -0.44 0.02", "Si 0.78 -2.04 -3.73", "H 0.57 3.74 -0.16"]}, "reacted": {"shape": "a line", "distances_between_neighbours_ang": [2.35], "each_atom's_nearest_in_the_slab_ang": ["H 1.93, N 2.18, N 2.49", "H 1.92, N 2.29, N 2.47, N 2.58, N 2.59"], "heights_over_the_clean_slab's_highest_atom_but_H_ang": [0.85, -0.15], "slab_bonds_parted": {"H–N": 1}, "largest_move_of_a_slab_atom_but_H_ang": 0.49, "bader_charge_e": 1.44, "atoms'_Hirshfeld_moments_muB": [1.7, -1.6], "moment_of_the_cell_muB": 0.0, "highest_filled_and_lowest_empty_level_on_the_mesh_from_the_vacuum_eV": [-2.52, -1.72], "distance_to_its_periodic_image_ang": 9.9, "atoms_from_its_middle_ang": ["Nb -0.91 0.56 0.50", "Nb 0.91 -0.56 -0.50"], "nearest_slab_atoms_ang": ["H 0.88 0.36 1.19", "N -1.21 -1.42 -0.37", "N 0.38 -1.73 -2.60", "N -3.25 0.48 -0.34", "N 2.25 0.29 -2.52", "N 1.13 -3.13 -0.36", "H 2.97 -0.36 -2.16", "H -3.35 -0.46 0.03", "H 0.14 1.88 -1.64", "Si -1.27 -1.38 -2.08", "H 0.33 -3.27 0.25", "H -1.58 -2.22 0.15", "Si 1.31 -0.68 -3.63", "Si 0.98 -3.29 -2.08", "H -4.01 1.03 0.06", "H 1.95 -3.61 0.02", "N -1.86 0.12 -2.71"]}}, "states_in_HSE06+D3(BJ)": {"flat": {"moment_of_the_cell_muB": 2.0, "highest_filled_and_lowest_empty_level_on_the_mesh_from_the_vacuum_eV": [-3.25, -1.69]}, "heaped": {"moment_of_the_cell_muB": 2.0, "highest_filled_and_lowest_empty_level_on_the_mesh_from_the_vacuum_eV": [-3.35, -1.74]}, "clean slab": {"band_edges_from_the_vacuum_on_a_2x2_mesh_through_Gamma_eV": [-5.44, -0.76]}, "D3's_part_of_heaped_less_flat_which_can_jump_with_coordination_eV": -0.02}, "lone_adatom": {"binding_against_the_free_atom_eV": {"r²SCAN+rVV10": 1.74, "PBEsol": 1.88, "rev-vdW-DF2": 1.82, "HSE06+D3(BJ)": 1.81}, "in_r²SCAN+rVV10": {"each_atom's_nearest_in_the_slab_ang": ["N 2.31, N 2.34"], "heights_over_the_clean_slab's_highest_atom_but_H_ang": [0.62], "largest_move_of_a_slab_atom_but_H_ang": 0.21, "bader_charge_e": 0.13, "atoms'_Hirshfeld_moments_muB": [4.1], "moment_of_the_cell_muB": 5.0, "highest_filled_and_lowest_empty_level_on_the_mesh_from_the_vacuum_eV": [-2.43, -1.79]}}, "free_atom's_unpaired_electrons": {"r²SCAN+rVV10": 5.0, "PBEsol": 5.0, "rev-vdW-DF2": 5.0, "HSE06+D3(BJ)": 5.0}, "bulk_metal_cohesive_energy_eV": {"r²SCAN+rVV10": 6.76, "PBEsol": 7.7, "rev-vdW-DF2": 7.34}, "clean_slab_in_r²SCAN+rVV10": {"band_edges_from_the_vacuum_on_a_2x2_mesh_through_Gamma_eV": [-4.8, -0.71]}, "notes_on_the_results": {"doubts": ["Under the flat cluster, a slab atom over 4.5 Å away moved by 1.4 Å, so its energy may include a change of the surface itself.", "Under the heaped cluster, a slab atom over 4.5 Å away moved by 1.3 Å, so its energy may include a change of the surface itself.", "With 1 and 2 Nb a reacted structure lies lower in r²SCAN+rVV10, so the intact ones that the energies use are only metastable.", "The program questioned the state or energy of the free atom in PBEsol (fractionally_occupied_shell) and the free atom in rev-vdW-DF2 (fractionally_occupied_shell)."]}, "run_times": ["relaxations with a learned potential, and not DFT, 6 runs (121 to 122 atoms): 1 to 21 s each on one shared H100.", "search for a cluster's structures on the learned potential PET-MAD-S v1.6.0, 2 runs (121 to 122 atoms): 486 to 1,423 s each on 8 vCPUs (Intel Xeon).", "search for a cluster's structures on the learned potential PET-OMat-S v1.0.0, 2 runs (121 to 122 atoms): 528 to 1,173 s each on 8 vCPUs (Intel Xeon).", "r²SCAN+rVV10 points of a first look at a cluster, in the DFT code, 11 runs (121 to 122 atoms): 13 to 17 s each on one H100.", "r²SCAN+rVV10 points of a first look at a cluster (first steps chosen on PET-MAD-S v1.6.0, corrected to them), in the DFT code, 6 runs (121 to 122 atoms): 23 to 26 s each on one H100.", "r²SCAN+rVV10 points of a first look at a cluster (first steps chosen on PET-OMat-S v1.0.0, corrected to them), in the DFT code, 11 runs (121 to 122 atoms): 22 to 30 s each on one H100.", "r²SCAN+rVV10 points that relax a cluster, in the DFT code, 5 runs (121 to 122 atoms): 17 to 22 s each on one H100.", "r²SCAN+rVV10 points that relax a cluster (first steps chosen on PET-OMat-S v1.0.0, corrected to them), in the DFT code, 7 runs (121 to 122 atoms): 22 to 44 s each on one H100.", "r²SCAN+rVV10 points that relax a cluster, with the search for lower states, in the DFT code, 4 runs (121 to 122 atoms): 24 to 45 s each on one H100.", "r²SCAN+rVV10 points that relax a cluster, with the search for lower states (first steps chosen on PET-OMat-S v1.0.0, corrected to them), in the DFT code, 2 runs (122 atoms): 33 to 49 s each on one H100.", "PBEsol points that relax a cluster, with the search for lower states, in the DFT code, 3 runs (121 to 122 atoms): 34 to 56 s each on one H100.", "rev-vdW-DF2 points that relax a cluster, with the search for lower states, in the DFT code, 3 runs (121 to 122 atoms): 32 to 80 s each on one H100.", "HSE06+D3(BJ) single point of a cluster on its slab, with the search for lower states, in the DFT code, 3 runs (121 to 122 atoms): 60 to 95 s each on one H100.", "r²SCAN+rVV10 single points of a cluster lifted off its slab, with the search for lower states, in the DFT code, 2 runs (2 atoms): 12 to 17 s each on one H100.", "r²SCAN+rVV10 relaxation of a clean slab (120 atoms): 208 s on 16 vCPUs (Intel Xeon).", "test of whether clusters break a slab's bonds, on the learned potential PET-MAD-S v1.6.0 (124 atoms): 534 s on 4 vCPUs (AMD EPYC).", "test of whether clusters break a slab's bonds, on the learned potential PET-OMat-S v1.0.0 (124 atoms): 342 s on 4 vCPUs (AMD EPYC).", "drawing of a cluster's random starts, 14 runs (121 to 126 atoms): 2 to 4 s each on 4 vCPUs (AMD EPYC).", "r²SCAN+rVV10 points that relax a cluster (first steps chosen on PET-MAD-S v1.6.0, corrected to them), in the DFT code (121 atoms): 20 s on one H100.", "r²SCAN+rVV10 points that relax a cluster, with the search for lower states (first steps chosen on PET-MAD-S v1.6.0, corrected to them), in the DFT code (121 atoms): 38 s on one H100.", "PBEsol relaxation of a clean slab, 2 runs (120 atoms): 81 to 234 s each on 16 vCPUs (Intel Xeon).", "rev-vdW-DF2 relaxation of a clean slab, 2 runs (120 atoms): 147 to 148 s each on 16 vCPUs (AMD EPYC, Intel Xeon).", "r²SCAN+rVV10 single point of a clean slab, with the search for lower states, in the DFT code (120 atoms): 169 s on 16 vCPUs (Intel Xeon).", "r²SCAN+rVV10 states of a free atom in the DFT code (1 atoms): 89 s on 8 vCPUs (AMD EPYC).", "r²SCAN+rVV10 relaxation of a bulk metal in the DFT code (1 atoms): 17 s on 8 vCPUs (AMD EPYC).", "r²SCAN+rVV10 single point of a clean slab, for its band edges, in the DFT code (120 atoms): 8 s on one H200.", "PBEsol single point of a clean slab, with the search for lower states, in the DFT code (120 atoms): 57 s on 16 vCPUs (AMD EPYC).", "PBEsol states of a free atom in the DFT code (1 atoms): 17 s on 8 vCPUs (AMD EPYC).", "PBEsol relaxation of a bulk metal in the DFT code (1 atoms): 14 s on 8 vCPUs (AMD EPYC).", "rev-vdW-DF2 single point of a clean slab, with the search for lower states, in the DFT code (120 atoms): 72 s on 16 vCPUs (AMD EPYC).", "rev-vdW-DF2 states of a free atom in the DFT code (1 atoms): 48 s on 8 vCPUs (AMD EPYC).", "rev-vdW-DF2 relaxation of a bulk metal in the DFT code (1 atoms): 13 s on 8 vCPUs (AMD EPYC).", "HSE06+D3(BJ) single point of a clean slab, with the search for lower states, in the DFT code (120 atoms): 41 s on one H200.", "HSE06+D3(BJ) states of a free atom in the DFT code (1 atoms): 251 s on 8 vCPUs (AMD EPYC).", "HSE06+D3(BJ) single point of a clean slab, for its band edges, in the DFT code (120 atoms): 10 s on one H200."]}